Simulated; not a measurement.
{"property": "cleavage", "host": "LiNbO3", "host_structure": "LiNbO3-type", "plane": "(1 1 -2 0)", "series": ["The cleavage of LiNbO3-type LiNbO3", "The cleavage of LiNbO3-type crystals on (1 1 -2 0)"], "definition": "The work of separation is the energy to part the crystal at a cut, per unit area, and so is the sum of the two new faces' energies. The rigid one moves the two sides apart with no atom relaxed, and the traction is its slope with the opening. The cut is the one with the lowest relaxed work that was found in the plane's own cell, and the lowest work also counts any wider cell that was searched. Griffith's toughness is the stress intensity at which a sharp mode-I crack on this plane releases the lowest work, by anisotropic elasticity in plane strain. It is given as a range over the directions of the crack's front. It leaves out lattice trapping and plastic flow, so a ductile metal's real toughness is far higher. The z axis is the plane's normal, so a slab's upper face is (1 1 -2 0).", "method": "r²SCAN in VASP 6.6.1 (a patched build), on 60 atoms that are 15.4 Å thick, in a cell of 5.50 × 7.52 Å at 85°, with about 12.5 Å of vacuum once they're apart. The learned potential PET-MAD ranked 21 cuts of the plane's own cell, and searched the lowest for other forms, in 158 relaxations from shakes and bursts of heat. No wider cell was searched. r²SCAN then relaxed the starts that are listed, and every value and structure here is DFT's. No atom was added or removed, and a reconstruction of a longer period would be missed. Forms in which N or O pairs as in a molecule were left out, where there was any other. Proposed forms in which a layer peels off were left out, since in a metastable crystal they begin another phase. So were clean faces on which the search's heat or hard shakes had put an atom on another element's site, or sunk one metal below another, which takes diffusion. The slab's middle, with 16 of its atoms, was held as in the crystal. The rest was relaxed on 6 k-points, and the energy is on 11 k-points, with Gaussian smearing of 0.07 eV and, where its faces differ, a dipole correction. A relaxation had that only if the slab has a gap and its two vacuum levels differ by over 1 eV. The closed cell has the same points in the plane, and its cut was opened by lengthening its third vector. All values are from plane waves to 600 eV and the PAW datasets Li_sv_GW, Nb_sv_GW and O_GW_new. Stresses were corrected for the basis's Pulay stress. Moments, parallel on each face, were tried on the atoms that lose bonds, in the rigid cut and in any low slab with a gap under 0.6 eV. A magnetic state is given if it's over 4 meV lower, so where moments are just setting in, a traction can be too high by a few per cent of the peak. PBEsol and r²SCAN+rVV10 repeated the key energies, and the traction at r²SCAN's peak, as single points on its structures, strained to their own lattices, but for r²SCAN+rVV10, which is on r²SCAN's. HSE06 repeated the relaxed work on the unstrained structures and 6 k-points, with r²SCAN's change to the finer mesh added. The other functionals had the starting moments of r²SCAN's magnetic states, and tried no others. Bader's charges are from critic2. Neighbours are listed out to 2.29 Å, or to 1.22 times the nearest one's distance if that is more, and gaps are those on the k-mesh. There is no spin–orbit coupling, zero-point motion or temperature.", "known_errors": "On the cases calculated so far, the main method missed its check against published measurements, most of them taken from abstracts or at second hand: Griffith's toughness was off by 31% (0.18 MPa√m) at the median of 37 measured planes of brittle crystals, and too low in 25, and the order was right in 92% of the pairs whose measurements differ by over 30%. The plane of lowest toughness was one that is seen to cleave most readily in 36 of 47 crystals. In a sample of planes, a finer k-mesh or a thicker slab moved the work by under 1%, but by 3% where a face reconstructs deeply. Single points in a second code, our DFT code, on the same structures gave most works within 2%, and all within about 4%. With dispersion a slab still attracts its images: twice the vacuum raised such functionals' works by up to 0.013 J/m², which is 3% of a layered crystal's. A harder search of the wider cells was then added wherever a wider form competes, except in metallic elements, but such a plane may have a still lower one. The traction is that of the cut of the lowest rigid work, and on the learned potential another cut's peak is over 10% lower in 4% of planes.", "doubts": ["Some of these results are doubtful; see the notes after them."], "rigid_work_of_separation_J_per_m2": {"r2SCAN": 4.06, "PBEsol": 3.8, "r2SCAN+rVV10": 4.46}, "relaxed_work_of_separation_J_per_m2": {"r2SCAN": 2.38, "PBEsol": 2.23, "r2SCAN+rVV10": 2.81, "HSE06": 2.06}, "agreement_on_the_lowest_work": "The methods span 0.75 J/m², or 32% of their mean size.", "peak_traction_GPa": {"r2SCAN": 26.8, "PBEsol": 25.6, "r2SCAN+rVV10": 28.1}, "agreement_on_the_traction": "The methods span 2.5 GPa, or 9% of their mean size.", "opening_at_the_peak_r2SCAN_ang": 0.6, "Griffith_toughness_r2SCAN_MPa_sqrt_m": [0.64, 0.67], "stiffness_along_the_normal_r2SCAN_GPa": 210, "cut": {"bonds_broken_in_the_cell": "4 Li–O of 2.05 Å, 4 Nb–O of 2.13 Å, 4 Li–O of 2.24 Å", "outermost_atoms": "1 O on both faces", "shape": "the sides interlock by 0.73 Å", "bonds_broken_per_nm2": 29.1, "rigid_work_per_broken_bond_r2SCAN_eV": 0.87}, "perfect_crystal_r2SCAN": {"space_group": "R3c (161)", "conventional_cell_to_which_the_indices_refer": {"a_ang": 5.136, "c_ang": 13.883, "gamma": 120.0}, "gap_eV": 4.0, "atoms": [{"element": "O", "neighbours_ang": "1 Nb at 1.879, 1 Li at 2.049, 1 Nb at 2.135, 1 Li at 2.238", "bader_charge_e": -1.25}, {"element": "Li", "neighbours_ang": "3 O at 2.049, 3 O at 2.238", "bader_charge_e": 0.9}, {"element": "Nb", "neighbours_ang": "3 O at 1.879, 3 O at 2.135", "bader_charge_e": 2.85}]}, "rigid_opening_r2SCAN": {"columns": ["opening_ang", "energy_J_per_m2", "traction_GPa", "gap_eV"], "rows": ["0 | 0.0 | -0.01 | 4.05", "0.15 | 0.104 | 13.1 | 3.92", "0.3 | 0.367 | 21.4 | 3.57", "0.45 | 0.722 | 25.4 | 3.23", "0.6 | 1.116 | 26.8 | 2.94", "0.8 | 1.644 | 25.5 | 2.7", "1.05 | 2.24 | 21.9 | 2.55", "1.4 | 2.893 | 15.6 | 2.52", "1.9 | 3.477 | 8.25 | 2.52", "2.6 | 3.848 | 3.12 | 2.4", "3.6 | 4.012 | 0.66 | 2.36", "apart | 4.061 | – | 2.36"]}, "starts_on_the_coarser_mesh_r2SCAN": [{"start": "the rigid cut", "work_J_per_m2": 2.38, "ended": "as the one given"}, {"start": "the rigid cut", "cut": {"bonds_broken_in_the_cell": "2 Nb–O of 1.88 Å, 4 Li–O of 2.05 Å, 4 Nb–O of 2.13 Å, 2 Li–O of 2.24 Å", "outermost_atoms": "1 Li + 1 Nb on both faces", "shape": "it shares one atomic plane's atoms between the sides"}, "ended": "unconverged"}, {"start": "a shake of the best", "work_J_per_m2": 2.38}], "relaxed_slab_r2SCAN": {"slab_gap_eV": 3.89, "ionisation_energy_of_the_highest_filled_level_which_may_be_a_surface_state_eV": 8.26, "outermost_atoms_of_either_face": [{"element": "O", "depth_ang": 0.0, "moved_outwards_ang": -0.02, "moved_sideways_ang": 0.61, "neighbours_ang": "1 Nb at 1.717", "bader_charge_e": -0.94}, {"element": "O", "depth_ang": 0.71, "moved_outwards_ang": -0.08, "moved_sideways_ang": 0.19, "neighbours_ang": "1 Nb at 1.750, 1 Li at 1.932", "bader_charge_e": -1.05}, {"element": "O", "depth_ang": 0.96, "moved_outwards_ang": 0.01, "moved_sideways_ang": 0.19, "neighbours_ang": "1 Nb at 1.978, 1 Li at 2.001, 1 Nb at 2.030", "bader_charge_e": -1.26}, {"element": "Nb", "depth_ang": 1.33, "moved_outwards_ang": 0.3, "moved_sideways_ang": 0.31, "neighbours_ang": "1 O at 1.717, 1 O at 1.868, 2 O at 2.026", "bader_charge_e": 2.67}, {"element": "O", "depth_ang": 1.54, "moved_outwards_ang": 0.75, "moved_sideways_ang": 0.22, "neighbours_ang": "1 Li at 1.993, 1 Nb at 2.022, 1 Nb at 2.077", "bader_charge_e": -1.31}], "structure": {"cell_ang": [[5.496, 0.0, 0.0], [0.696, 7.49, 0.0], [0.0, 0.0, 28.6]], "atoms_ang": ["O -4.429 -3.681 6.271", "O -9.389 4.437 8.906", "O -9.806 0.495 6.980", "O -9.055 -0.243 9.548", "O -7.965 -1.776 7.236", "Li -5.665 1.483 7.939", "Li -11.664 -2.025 8.080", "Nb -2.656 3.925 7.603", "Nb -8.352 0.064 7.853", "O -7.587 1.994 7.808", "O -6.314 -0.227 8.808", "O -11.764 8.161 11.462", "O -12.085 4.299 9.407", "O -11.492 3.439 12.117", "O -10.493 1.978 9.797", "Li -8.088 5.301 10.414", "Li -14.029 1.618 10.621", "Nb -4.813 7.504 10.466", "Nb -10.679 3.743 10.450", "O -10.226 5.737 11.092", "O -8.728 3.448 11.386", "O -14.150 11.884 14.034", "O -14.500 8.145 12.040", "O -13.888 7.185 14.687", "O -12.956 5.731 12.383", "Li -10.497 9.123 13.037", "Li -16.341 5.378 13.037", "Nb -7.199 11.236 13.037", "Nb -13.043 7.491 13.037", "O -12.608 9.477 13.690", "O -11.140 7.185 13.954", "O -16.552 15.635 16.602", "O -16.899 11.884 14.608", "O -16.276 10.938 17.256", "O -15.356 9.477 14.952", "Li -12.897 12.868 15.605", "Li -18.741 9.123 15.605", "Nb -9.599 14.982 15.605", "Nb -15.443 11.236 15.605", "O -15.008 13.222 16.259", "O -13.544 10.930 16.525", "O -18.936 19.280 19.235", "O -19.312 15.651 17.180", "O -18.662 14.754 19.834", "O -17.774 13.227 17.550", "Li -15.385 16.599 18.021", "Li -21.132 12.791 18.228", "Nb -12.034 18.723 18.192", "Nb -17.858 14.995 18.176", "O -17.345 16.958 18.845", "O -15.907 14.738 19.093", "O -21.457 22.966 21.662", "O -21.737 19.417 19.736", "O -21.577 18.790 22.371", "O -19.935 16.975 20.834", "Li -17.820 20.446 20.562", "Li -23.510 16.463 20.703", "Nb -14.508 22.535 20.789", "Nb -20.500 18.905 21.039", "O -19.616 20.696 21.406"]}}, "notes_on_the_results": {"doubts": ["One of the structures that were tried didn't converge, or ran out of time, so a lower one may have been missed."]}, "run_times": ["r²SCAN relaxation of the crystal, in VASP (10 atoms): 653 s on 32 vCPUs (AMD EPYC).", "a search of cuts and their faces on the learned potential PET-MAD (60 atoms): 829 s on 16 vCPUs (AMD EPYC).", "r²SCAN relaxation of a slab, in VASP (60 atoms): 7,011 s on 32 vCPUs (AMD EPYC).", "r²SCAN relaxation of a slab, from a shake, in VASP (60 atoms): 3,359 s on 32 vCPUs (AMD EPYC).", "r²SCAN single point of a slab, in VASP, 5 runs (60 atoms): 935 to 1,621 s each on 32 vCPUs (AMD EPYC, Intel Xeon).", "r²SCAN single point of the closed cell, in VASP, 2 runs (60 atoms): 290 to 437 s each on 32 vCPUs (AMD EPYC).", "r²SCAN single point of a partly opened cut, in VASP, 10 runs (60 atoms): 360 to 890 s each on 32 vCPUs (AMD EPYC, Intel Xeon).", "PBEsol relaxation of the crystal, in VASP (10 atoms): 86 s on 32 vCPUs (AMD EPYC).", "PBEsol single point of the closed cell, in VASP (60 atoms): 488 s on 32 vCPUs (Intel Xeon).", "PBEsol single point of a slab, in VASP, 2 runs (60 atoms): 698 to 1,018 s each on 32 vCPUs (AMD EPYC, Intel Xeon).", "PBEsol single point of a partly opened cut, in VASP (60 atoms): 300 s on 32 vCPUs (AMD EPYC).", "r²SCAN+rVV10 single point of the closed cell, in VASP (60 atoms): 388 s on 32 vCPUs (Intel Xeon).", "r²SCAN+rVV10 single point of a slab, in VASP, 2 runs (60 atoms): 1,824 to 1,834 s each on 32 vCPUs (AMD EPYC, Intel Xeon).", "r²SCAN+rVV10 single point of a partly opened cut, in VASP (60 atoms): 385 s on 32 vCPUs (AMD EPYC).", "HSE06 single point of the closed cell, in VASP (60 atoms): 6,093 s on 32 vCPUs (AMD EPYC).", "HSE06 single point of a slab, in VASP (60 atoms): 11,378 s on 32 vCPUs (Intel Xeon).", "r²SCAN phonons and stiffness of the unstrained crystal, in VASP (20 atoms): 1,820 s on 32 vCPUs (AMD EPYC)."]}